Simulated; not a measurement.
{"formula": "CsBa(BH4)3", "space_group": "P2_12_12", "property": "orbital make-up of the electronic states", "method": {"name": "r²SCAN, with Löwdin's projections of the states", "program": "our DFT code", "known_error": "In our tests on 61 crystals, our DFT code and VASP agreed within 0.05 eV on a centre and 1 point on a share nine times in ten, but another choice of orbitals often changes a share by 10 to 60% of itself, and typically moves a centre by 0.1 eV, or by 0.3 for an early metal's d and 0.7 for a metal's p."}, "notes": ["Our DFT code projects the states on free atoms' orbitals, made orthogonal by Löwdin's method, and our own script averages over energy, so counts and shares are approximate.", "A shell's centre is the mean energy of the middle 80% of its filled states, over all its element's atoms, and its marks are the means around their 10% and 90% points. Its count includes its share of the bonds, so a formally empty shell has one too.", "Energies are from the valence-band top, and states are counted down to −12 eV, or −17 for Cs 5p, Ba 5p and B 2p. A shell may have gaps between its marks, so its centre is a mean and needn't be a level. Weight in a distant band can pull a mark far out, and the centre too.", "The shares of the highest filled and the lowest empty state are means over any states that are degenerate with them. Those within 0.3 eV can differ, since a flatter band nearby can outweigh that state.", "The rest of the states lies in shells that aren't named, such as most elements' outer s, or in no orbital, as between the atoms. Most metals' empty p shells aren't projected on, so their neighbours' counts and shares take in part of that weight.", "The empty d shell of Ba is projected on for the shares, and not for the counts.", "The empty d shell of Cs isn't projected on, so the other atoms' shares take in part of that weight.", "The d shell of Ba is wide enough to take in part of the neighbours' states, so its weight in the filled states can be too high.", "These states are calculated without spin–orbit coupling, which would split Ba 5p and Cs 5p.", "The remaining notes are on the crystal's structure and ground state.", "The gap in r²SCAN is typically 20 to 30% too narrow, by our tests."], "structure": {"cell": {"a": 8.026, "b": 8.139, "c": 6.489}, "sites": [["Cs", "2a", 0, 0, 0.0469], ["Ba", "2b", 0, 0.5, 0.4957], ["B", "2b", 0, 0.5, 0.9965], ["B", "4c", 0.169, 0.833, 0.5903], ["H", "4c", 0.0324, 0.7948, 0.6549], ["H", "4c", 0.0692, 0.604, 0.1031], ["H", "4c", 0.1053, 0.4318, 0.8898], ["H", "4c", 0.1798, 0.8041, 0.4049], ["H", "4c", 0.1852, 0.9796, 0.6205], ["H", "4c", 0.2219, 0.2549, 0.3204]], "relaxed_in": "r²SCAN", "starting_structure": "a guess, made by putting other elements into another crystal's structure, and relaxing or resizing it with learned potentials"}, "values": {"filled_shells": {"Cs 5p": {"electrons_per_atom": 6.0, "centre_eV": -5.63, "lower_mark_eV": -6.2, "upper_mark_eV": -5.2}, "Ba 5p": {"electrons_per_atom": 6.0, "centre_eV": -10.13, "lower_mark_eV": -10.2, "upper_mark_eV": -8.3}, "B 2p": {"electrons_per_atom": 2.9, "centre_eV": -0.65, "lower_mark_eV": -1.4, "upper_mark_eV": -0.1}, "H 1s": {"electrons_per_atom": 1.0, "centre_eV": -1.82, "lower_mark_eV": -6.1, "upper_mark_eV": -0.2}}, "shares_within_0.3_eV_of_the_valence_band_top_percent": {"H 1s": 50, "B 2p": 47, "Ba 5d": 1, "the rest": 2}, "shares_within_0.3_eV_of_the_conduction_band_bottom_percent": {"Ba 5d": 65, "B 2p": 14, "H 1s": 6, "the rest": 14}, "shares_of_the_highest_filled_state_percent": {"H 1s": 52, "B 2p": 47, "the rest": 1}, "shares_of_the_lowest_empty_state_percent": {"Ba 5d": 69, "B 2p": 13, "H 1s": 5, "the rest": 13}}, "ground_state": {"method": "r²SCAN", "program": "our DFT code", "energy_above_hull_meV_per_atom": 0, "magnetic_order": "none"}, "notes_on_the_results": {"notes": ["The highest energy at which Cs 5p holds most of the states is −5.07 eV, and the next band begins 3.45 eV above that. The highest energy at which Ba 5p holds most of the states is −10.02 eV, and the next band begins 3.25 eV above that."]}, "run_times": {"this_property": ["Our DFT code, r²SCAN single point with density of states, 2 runs (34 atoms, 36 k-points, 441-point k-mesh for the density of states): 50 to 66 s each on 16 vCPUs (Intel Xeon).", "Of these, the runs added for the analysis of the shells (methods run: r²SCAN) used 13 vCPU-minutes.", "Of these, the runs added for the analysis of the band edges (methods run: r²SCAN) used 18 vCPU-minutes.", "A calculation may also rest on runs that weren't added for it."]}}